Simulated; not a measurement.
{"material": "P6/mmm TiB₂(10-11) on R-3c Ga₂O₃(0001)", "family": "metals on semiconductors and insulators", "design": {"substrate": "Ga2O3 R-3c", "film": "TiB2", "fit": 1}, "method": "One abrupt interface between two stoichiometric slabs in vacuum, at 0 K, with the film strained to the substrate. Indices are on the axes of each space group's standard setting. Each crystal was relaxed beforehand in r²SCAN+rVV10 in VASP. The learned potential PET-MAD ranked its faces and endings, and with D3 chose the arrangement, and but for magnetic metals and some other magnets set the film's thinning and inner displacements and each slab's far face, which DFT holds as they are. r²SCAN+rVV10 in our DFT code (PAW, 480 eV, dipole correction) relaxed up to 6 Å on each side of the interface, and the same atoms of each slab alone, for up to three pairs of endings. The values are those of the pair with the highest work of separation less the cost of its two cuts, which is the potential's less what the bare slabs gain in DFT. Band edges are those of the unstrained bulk crystals in HSE06, plus any spin–orbit shift from r²SCAN in VASP, lined up by the atoms' potentials in each slab's middle, and followed to the interface along any field there.", "check_against_measurements": {"summary": "The barriers were compared with published measurements on 249 pairs, whatever face was measured and with a pair's two barriers related by its measured gap, and were 0.45 eV off for electrons and 0.53 for holes (root mean square), with the largest misses on wide gaps. Their differences between two substrates under one metal beat predicting none, though for electrons only narrowly without the gaps of over 5 eV, but those between two metals on one substrate didn't: they were 0.44 eV off against 0.38, though 70% of those measured at 0.2 eV or more had the right sign. The works were compared with those of 62 pairs, mostly from liquid drops on ceramics or glass and then raised by 28% (the median by which the solid metals' calculated surface energies exceed their liquids' measured surface tensions), and were 0.76 J/m² too high on average, most of all on nitrides, SiC and diamond, and their differences were worse than predicting none (1.04 against 0.54 J/m²). The dipole is unchecked. Where two metals' barriers were calculated to differ by 0.65 eV or more, the measured difference was typically a third of that, so a ranking of metals is the calculation's, and may not hold in real contacts. The 25 electron barriers that were calculated at 0.6 eV or less, with 1.5 eV or more for holes, were 0.5 eV too low on average. About a fifth of the library was added after this comparison: most of its magnets, ordered alloys and semimetals, every crystal of over 24 atoms, and those with Pr, Nd or a noble gas. Eleven electron barriers with those metals, seven of them Cr's, were then 0.77 eV off, or 0.43 without Cr on BN, which was 2.2 eV too low. Three more were stopped unfinished.", "properties": {"electron barrier": {"bar": "missed, with an error in a change of substrate of 0.63 eV, against a bar of 0.40 and 1.31 for predicting no change", "least_change_taken_as_resolved": "0.65 eV"}, "hole barrier": {"bar": "missed, with an error in a change of substrate of 0.80 eV, against a bar of 0.40 and 1.71 for predicting no change", "least_change_taken_as_resolved": "0.8 eV"}}, "failed": {"a barrier's change between two metals on one substrate": "an error of 0.44 eV, against a bar of 0.40 and 0.38 for predicting no change", "work of separation": "an error in a change of 1.04 J/m², against a bar of 0.45 and 0.54 for predicting no change"}}, "known_limit": "Against measurements of liquid metals on crystals with a gap, this method's works of separation did worse than predicting no change. They are those of ideal, clean faces, and can be many times the measured ones, above all on diamond, SiC and nitrides. Our DFT code often warns that a k-mesh, which is shifted off Γ, lacks the crystal's symmetry. For 107 bulk crystals with that warning, the HSE06 gaps were within 0.1 eV of VASP's. Its effect on the slabs is untested.", "warnings": ["Nothing tests how far the two crystals would react in time, or whether this interface could be grown. Other faces, endings or oxygen contents can give very different values."], "substrate": {"formula": "Ga2O3", "space_group": "R-3c", "lattice_lengths_A": [4.985, 4.985, 13.421], "face": "(0001)", "cells_in_the_ending": 1, "outer_planes_before_relaxing": "Ga, O₃ at 0.8 Å, Ga at 1.6 Å, Ga at 2.2 Å", "on_the_relaxed_bare_face": "each element's outermost atom lies at a depth of 0.0 Å for Ga and 0.1 Å for O", "hse06_gap_eV": 4.63, "r2scan_rvv10_gap_without_spin_orbit_coupling_eV": 3.53, "spin_orbit_coupling_included": true, "bare_ionisation_energy_eV": 7.95, "bare_electron_affinity_eV": 3.31}, "film": {"formula": "TiB2", "space_group": "P6/mmm", "lattice_lengths_A": [3.026, 3.026, 3.219], "face": "(10-11)", "cells_in_the_ending": 1, "outer_planes_before_relaxing": "B, Ti at 0.3 Å, B at 0.7 Å, B at 2.0 Å", "on_the_relaxed_bare_face": "each element's outermost atom lies at a depth of 0.0 Å for B and 0.3 Å for Ti", "note": "The lattice lengths are the unstrained crystal's, and the bare levels the strained film's.", "bare_work_function_eV": 4.6}, "fit": "5 cells of TiB₂(10-11) on 3 of Ga₂O₃(0001), with [10-1-2] along [10-10], in 64.6 Å² and 210 atoms; the film is strained by +4.0% and −1.2% in the plane and −0.1% along its normal", "values": {"electron_barrier_eV": 1.22, "hole_barrier_eV": 3.42, "work_of_separation_J_per_m2": 1.59, "shortest_distance_across_A": 1.49, "interface_dipole_eV": 0.07}, "standard_errors": {}, "definitions": {"electron_barrier_eV": "The substrate's conduction edge less the Fermi level.", "hole_barrier_eV": "The Fermi level less the substrate's valence edge.", "work_of_separation_J_per_m2": "The energy to part the interface into two relaxed slabs, with the film still strained.", "shortest_distance_across_A": "The shortest distance between an atom of the substrate and one of the film.", "interface_dipole_eV": "How far joining raises the film's levels against the substrate's, from where a common vacuum level puts them."}, "search": ["the learned potential PET-MAD, with D3's dispersion, relaxed 32 placings, and has a work of separation of 2.18 J/m² for this one", "Ga₂O₃ ends, before relaxing and in one cell of its face, in Ga, O₃ at 0.8 Å, Ga at 1.6 Å, Ga at 2.2 Å", "TiB₂ ends, before relaxing and in one cell of its face, in B, Ti at 0.3 Å, B at 0.7 Å, B at 2.0 Å"], "other_endings": [], "bonding": "shortest distance across 1.49 Å (B–O, the film's atom first); contacts within 1.17 times their covalent radii and 0.7 Å of both atoms' shortest: B–O 1.5 per nm² at 1.49 Å, B–Ga 4.6 per nm² at 2.04–2.08 Å, Ti–O 3.1 per nm² at 2.38–2.60 Å", "structure": {"cell_A": [[0.0, 8.635, 0.0], [-7.478, -4.318, 0.0], [0.0, 0.0, 43.2]], "symbols": "Ga O O O Ga Ga O O O Ga Ga O O O Ga Ga O O O Ga Ga O O O Ga Ga O O O Ga Ga O O O Ga Ga O O O Ga Ga O O O Ga Ga O O O Ga Ga O O O Ga Ga O O O Ga Ga O O O Ga Ga O O O Ga Ga O O O Ga Ga O O O Ga Ga O O O Ga Ga O O O Ga Ga O O O Ga Ga O O O Ga Ga O O O Ga Ga O O O Ga Ga O O O Ga Ga O O O Ga B Ti B B Ti B B Ti B B Ti B B Ti B B Ti B B Ti B B Ti B B Ti B B Ti B B Ti B B Ti B B Ti B B Ti B B Ti B B Ti B B Ti B B Ti B B Ti B B Ti B B Ti B B Ti B B Ti B B Ti B B Ti B B Ti B B Ti B B Ti B B Ti B B Ti B", "substrate_atoms": 120, "positions_from_the_learned_potential_A": [[-4.99, 2.88, 7.24], [-3.22, 2.94, 7.37], [-5.92, 4.38, 7.37], [-0.83, 1.32, 7.37], [-2.49, 1.44, 8.26], [-2.49, 4.32, 8.61], [-1.73, 2.78, 9.61], [-4.03, 1.43, 9.61], [-1.72, 0.11, 9.61], [-4.99, 2.88, 10.47], [-2.49, 1.44, 11.03], [-5.74, 1.57, 11.86], [-3.47, 2.88, 11.86], [-5.74, 4.19, 11.86], [-2.49, 4.32, 12.68], [-4.99, 2.88, 13.27], [-4.23, 1.31, 14.1], [-4.01, 4.32, 14.1], [-1.74, 3.01, 14.1], [-2.49, 1.44, 14.92], [-2.49, 4.32, 15.51], [-3.25, 0.13, 16.33], [-0.98, 1.44, 16.33], [-3.25, 2.75, 16.33], [-4.99, 2.88, 17.16], [-2.49, 1.44, 17.75], [-4.25, 4.19, 18.59], [-6.52, 2.9, 18.63], [-4.24, 1.58, 18.56], [-2.5, 4.31, 19.36], [-5.0, 2.89, 19.99], [-3.28, 3.0, 20.8], [-5.91, 4.29, 21.04], [-0.72, 1.28, 20.82], [-2.49, 1.44, 21.71], [-2.47, 4.35, 22.11], [-1.77, 2.81, 22.85], [-4.07, 1.36, 23.01], [-1.69, 0.17, 23.09], [-4.68, 2.96, 23.61], [-0.0, 2.88, 7.24], [-5.71, -1.38, 7.37], [-0.94, 4.38, 7.37], [-3.32, 5.63, 7.37], [-4.99, 5.76, 8.26], [-4.99, 0.0, 8.61], [-4.22, -1.54, 9.61], [-6.53, -2.88, 9.61], [-4.21, 4.42, 9.61], [-0.0, 2.88, 10.47], [-4.99, -2.88, 11.03], [-0.76, 1.57, 11.86], [-5.97, -1.44, 11.86], [-0.76, 4.19, 11.86], [-4.99, -0.0, 12.68], [-0.0, 2.88, 13.27], [-6.72, -3.01, 14.1], [-6.5, -0.0, 14.1], [-4.23, -1.31, 14.1], [-4.99, 5.76, 14.92], [-4.99, -0.0, 15.51], [-5.74, 4.45, 16.33], [-3.47, 5.76, 16.33], [-5.74, -1.57, 16.33], [-0.0, 2.88, 17.16], [-4.99, 5.76, 17.75], [-6.71, -0.13, 18.57], [-1.51, 2.87, 18.58], [-6.71, -2.77, 18.6], [-4.97, -0.0, 19.34], [-7.47, -1.46, 19.97], [-5.77, -1.35, 20.83], [-0.96, 4.32, 20.75], [-3.24, 5.64, 20.82], [-4.96, -2.85, 21.81], [-4.99, 0.0, 22.1], [-4.2, -1.49, 22.91], [-6.6, -2.93, 23.31], [-4.05, 4.62, 23.18], [-0.08, 2.98, 23.54], [-2.49, 7.2, 7.24], [-0.73, 7.26, 7.37], [-3.43, 0.06, 7.37], [-5.82, 1.32, 7.37], [-0.0, 5.76, 8.26], [-0.0, 0.0, 8.61], [-6.71, 2.78, 9.61], [-1.54, 5.75, 9.61], [-6.7, 0.11, 9.61], [-2.49, -1.44, 10.47], [-0.0, 5.76, 11.03], [-3.25, 5.89, 11.86], [-0.98, 7.2, 11.86], [-3.25, -0.13, 11.86], [-0.0, 8.64, 12.68], [-2.49, 7.2, 13.27], [-1.74, 5.63, 14.1], [-1.51, -0.0, 14.1], [-6.72, 3.01, 14.1], [-0.0, 5.76, 14.92], [-0.0, 8.64, 15.51], [-0.76, 4.45, 16.33], [-5.97, 1.44, 16.33], [-0.76, 7.07, 16.33], [-2.49, 7.2, 17.16], [-0.0, 5.76, 17.75], [-1.73, -0.14, 18.6], [-4.0, -1.45, 18.58], [-1.73, 5.89, 18.59], [-0.02, 0.01, 19.42], [-2.48, 7.2, 19.98], [-0.73, 7.29, 20.96], [-3.44, 0.03, 20.76], [-5.78, 1.34, 20.82], [-0.01, 5.66, 21.69], [-7.46, -4.3, 22.27], [-6.6, 2.98, 23.61], [-1.43, 5.67, 23.11], [-6.63, 0.18, 23.05], [-2.48, 7.18, 23.48], [-0.84, 3.58, 35.96], [-6.82, 0.98, 35.68], [-6.82, -1.4, 35.5], [-6.82, -2.53, 34.05], [-0.83, 3.66, 33.68], [-0.83, 1.21, 33.37], [-6.82, 0.09, 32.0], [-6.82, -2.36, 31.68], [-0.83, 3.82, 31.34], [-0.83, 2.68, 29.99], [-6.82, 0.24, 29.66], [-6.82, -2.22, 29.33], [-0.84, 5.29, 27.94], [-0.83, 2.84, 27.66], [-6.82, 0.41, 27.29], [-6.79, -0.76, 25.94], [-0.87, 5.41, 25.52], [-0.83, 2.95, 25.47], [-5.32, -0.73, 35.96], [-3.83, 0.98, 35.68], [-3.83, -1.4, 35.5], [-3.83, 6.11, 34.05], [-5.32, -0.66, 33.68], [-5.32, 5.53, 33.37], [-3.82, 0.09, 32.0], [-3.82, 6.27, 31.68], [-5.32, -0.49, 31.34], [-5.32, -1.64, 29.99], [-3.82, 0.24, 29.66], [-3.82, 6.42, 29.33], [-5.32, 0.97, 27.97], [-5.32, -1.47, 27.7], [-3.82, 0.39, 27.31], [-3.84, -0.75, 25.94], [-5.3, 1.06, 25.64], [-5.31, -1.37, 25.46], [-2.33, -0.73, 35.96], [-0.83, 0.98, 35.68], [-0.83, 7.24, 35.5], [-0.83, 6.11, 34.05], [-2.33, -0.66, 33.68], [-2.33, 5.53, 33.37], [-0.83, 0.09, 32.0], [-0.83, 6.27, 31.68], [-2.33, -0.49, 31.34], [-2.33, 7.0, 29.99], [-0.83, 0.24, 29.65], [-0.83, 6.42, 29.32], [-2.32, 0.97, 27.94], [-2.32, 7.16, 27.66], [-0.81, 0.38, 27.26], [-0.82, 7.89, 25.87], [-2.32, 1.1, 25.53], [-2.35, 7.24, 25.49], [-3.83, 3.58, 35.96], [-2.33, 5.3, 35.68], [-2.33, 2.92, 35.5], [-2.33, 1.79, 34.05], [-3.82, 3.66, 33.68], [-3.82, 1.21, 33.37], [-2.33, 4.4, 32.0], [-2.33, 1.95, 31.68], [-3.82, 3.82, 31.34], [-3.82, 2.68, 29.99], [-2.33, 4.56, 29.65], [-2.32, 2.1, 29.32], [-3.83, 5.29, 27.95], [-3.84, 2.85, 27.68], [-2.33, 4.7, 27.28], [-2.34, 3.56, 25.9], [-3.85, 5.43, 25.56], [-3.84, 2.9, 25.5], [-6.82, 3.58, 35.96], [-5.32, 5.3, 35.68], [-5.32, 2.92, 35.5], [-5.32, 1.79, 34.05], [-6.82, 3.66, 33.68], [-6.82, 1.21, 33.37], [-5.32, 4.4, 32.0], [-5.32, 1.95, 31.68], [-6.82, 3.82, 31.34], [-6.82, 2.68, 29.99], [-5.32, 4.56, 29.66], [-5.33, 2.11, 29.32], [-6.82, -3.34, 27.95], [-6.82, 2.82, 27.61], [-5.33, 4.71, 27.3], [-5.34, 3.57, 25.95], [-6.78, -3.14, 25.53], [-6.82, 3.06, 25.11]], "relaxed_positions_A": [[-4.99, 2.88, 7.24], [-3.22, 2.94, 7.37], [-5.92, 4.38, 7.37], [-0.83, 1.32, 7.37], [-2.49, 1.44, 8.26], [-2.49, 4.32, 8.61], [-1.73, 2.78, 9.61], [-4.03, 1.43, 9.61], [-1.72, 0.11, 9.61], [-4.99, 2.88, 10.47], [-2.49, 1.44, 11.03], [-5.74, 1.57, 11.86], [-3.47, 2.88, 11.86], [-5.74, 4.19, 11.86], [-2.49, 4.32, 12.68], [-4.99, 2.88, 13.27], [-4.23, 1.31, 14.1], [-4.01, 4.32, 14.1], [-1.74, 3.01, 14.1], [-2.49, 1.44, 14.92], [-2.49, 4.32, 15.51], [-3.25, 0.13, 16.33], [-0.98, 1.44, 16.33], [-3.25, 2.75, 16.33], [-4.99, 2.88, 17.16], [-2.49, 1.44, 17.75], [-4.25, 4.19, 18.57], [-6.52, 2.9, 18.61], [-4.25, 1.57, 18.54], [-2.51, 4.3, 19.36], [-5.01, 2.89, 19.99], [-3.28, 3.01, 20.75], [-5.92, 4.29, 21.01], [-0.73, 1.28, 20.79], [-2.5, 1.44, 21.7], [-2.48, 4.37, 22.1], [-1.78, 2.82, 22.82], [-4.07, 1.4, 22.9], [-1.69, 0.17, 23.06], [-4.65, 2.95, 23.62], [-0.0, 2.88, 7.24], [-5.71, -1.38, 7.37], [-0.94, 4.38, 7.37], [-3.32, 5.63, 7.37], [-4.99, 5.76, 8.26], [-4.99, 0.0, 8.61], [-4.22, -1.54, 9.61], [-6.53, -2.88, 9.61], [-4.21, 4.42, 9.61], [-0.0, 2.88, 10.47], [-4.99, -2.88, 11.03], [-0.76, 1.57, 11.86], [-5.97, -1.44, 11.86], [-0.76, 4.19, 11.86], [-4.99, 0.0, 12.68], [0.0, 2.88, 13.27], [-6.72, -3.01, 14.1], [-6.5, 0.0, 14.1], [-4.23, -1.31, 14.1], [-4.99, 5.76, 14.92], [-4.99, 0.0, 15.51], [-5.74, 4.45, 16.33], [-3.47, 5.76, 16.33], [-5.74, -1.57, 16.33], [0.0, 2.88, 17.16], [-4.99, 5.76, 17.75], [-6.71, -0.14, 18.55], [-1.51, 2.87, 18.55], [-6.72, -2.77, 18.58], [-4.97, -0.01, 19.34], [-7.47, -1.46, 19.96], [-5.76, -1.35, 20.8], [-0.97, 4.32, 20.72], [-3.26, 5.64, 20.79], [-4.98, -2.84, 21.84], [-5.0, 0.01, 22.1], [-4.2, -1.46, 22.9], [-6.59, -2.91, 23.25], [-4.05, 4.61, 23.15], [-0.1, 2.97, 23.53], [-2.49, 7.2, 7.24], [-0.73, 7.26, 7.37], [-3.43, 0.06, 7.37], [-5.82, 1.32, 7.37], [-0.0, 5.76, 8.26], [-0.0, 0.0, 8.61], [-6.71, 2.78, 9.61], [-1.54, 5.75, 9.61], [-6.7, 0.11, 9.61], [-2.49, -1.44, 10.47], [-0.0, 5.76, 11.03], [-3.25, 5.89, 11.86], [-0.98, 7.2, 11.86], [-3.25, -0.13, 11.86], [0.0, 8.64, 12.68], [-2.49, 7.2, 13.27], [-1.74, 5.63, 14.1], [-1.51, 0.0, 14.1], [-6.72, 3.01, 14.1], [0.0, 5.76, 14.92], [0.0, 8.64, 15.51], [-0.76, 4.45, 16.33], [-5.97, 1.44, 16.33], [-0.76, 7.07, 16.33], [-2.49, 7.2, 17.16], [0.0, 5.76, 17.75], [-1.73, -0.14, 18.58], [-4.0, -1.45, 18.55], [-1.74, 5.89, 18.57], [-0.02, 0.01, 19.42], [-2.48, 7.19, 19.99], [-0.72, 7.29, 20.92], [-3.45, 0.03, 20.72], [-5.8, 1.33, 20.78], [-0.02, 5.65, 21.68], [-7.46, -4.3, 22.27], [-6.59, 3.0, 23.66], [-1.43, 5.69, 23.06], [-6.65, 0.17, 23.0], [-2.47, 7.19, 23.49], [-0.82, 3.6, 36.03], [-6.8, 1.0, 35.74], [-6.8, -1.38, 35.57], [-6.8, -2.51, 34.11], [-0.81, 3.68, 33.74], [-0.81, 1.23, 33.44], [-6.8, 0.1, 32.07], [-6.8, -2.34, 31.75], [-0.81, 3.84, 31.41], [-0.81, 2.7, 30.06], [-6.8, 0.28, 29.73], [-6.8, -2.19, 29.39], [-0.82, 5.33, 27.99], [-0.81, 2.89, 27.71], [-6.8, 0.44, 27.35], [-6.77, -0.72, 26.02], [-0.87, 5.47, 25.59], [-0.81, 3.0, 25.49], [-5.3, -0.72, 36.03], [-3.8, 1.0, 35.74], [-3.81, -1.38, 35.57], [-3.81, 6.13, 34.11], [-5.3, -0.64, 33.74], [-5.3, 5.55, 33.44], [-3.8, 0.1, 32.07], [-3.8, 6.29, 31.75], [-5.3, -0.47, 31.41], [-5.3, -1.62, 30.06], [-3.8, 0.28, 29.73], [-3.8, 6.44, 29.39], [-5.3, 1.01, 28.03], [-5.3, -1.42, 27.77], [-3.8, 0.43, 27.36], [-3.82, -0.7, 26.0], [-5.27, 1.13, 25.76], [-5.29, -1.31, 25.5], [-2.31, -0.72, 36.03], [-0.81, 1.0, 35.74], [-0.81, 7.26, 35.57], [-0.81, 6.13, 34.11], [-2.31, -0.64, 33.74], [-2.31, 5.55, 33.44], [-0.81, 0.1, 32.07], [-0.81, 6.29, 31.75], [-2.31, -0.47, 31.41], [-2.31, 7.02, 30.06], [-0.81, 0.26, 29.7], [-0.81, 6.45, 29.37], [-2.3, 1.01, 28.0], [-2.3, 7.2, 27.7], [-0.8, 0.44, 27.3], [-0.8, 7.94, 25.92], [-2.3, 1.18, 25.6], [-2.32, 7.29, 25.52], [-3.81, 3.6, 36.03], [-2.31, 5.32, 35.74], [-2.31, 2.94, 35.57], [-2.31, 1.81, 34.11], [-3.8, 3.68, 33.74], [-3.8, 1.23, 33.44], [-2.31, 4.42, 32.07], [-2.31, 1.97, 31.75], [-3.8, 3.84, 31.41], [-3.8, 2.7, 30.06], [-2.31, 4.59, 29.72], [-2.31, 2.13, 29.38], [-3.81, 5.33, 28.01], [-3.82, 2.89, 27.72], [-2.32, 4.75, 27.33], [-2.32, 3.6, 25.96], [-3.84, 5.5, 25.65], [-3.83, 2.94, 25.53], [-6.8, 3.6, 36.03], [-5.3, 5.32, 35.74], [-5.3, 2.94, 35.57], [-5.3, 1.81, 34.11], [-6.8, 3.68, 33.74], [-6.8, 1.23, 33.44], [-5.3, 4.42, 32.07], [-5.3, 1.97, 31.75], [-6.8, 3.84, 31.41], [-6.8, 2.7, 30.06], [-5.31, 4.59, 29.72], [-5.31, 2.14, 29.39], [-6.8, -3.3, 28.01], [-6.8, 2.87, 27.65], [-5.31, 4.76, 27.35], [-5.32, 3.64, 25.99], [-6.75, -3.06, 25.62], [-6.8, 3.19, 25.13]], "largest_force_eV_per_A": 0.067}, "run_times": ["structure search with the learned potential PET-MAD and D3 (210 atoms): 630 s on 16 vCPUs (AMD EPYC).", "r²SCAN+rVV10 potentials and edges of a bulk crystal in our DFT code (10 atoms): 5 s on 16 vCPUs (AMD EPYC).", "HSE06 band edges of a bulk crystal in our DFT code (10 atoms): 7 s on 16 vCPUs (AMD EPYC).", "r²SCAN+rVV10 relaxation of a slab in our DFT code, 3 runs (90 to 210 atoms): 74 to 494 s each on 16 vCPUs (Intel Xeon).", "r²SCAN+rVV10 single point of a slab in our DFT code, 3 runs (90 to 210 atoms): 71 to 529 s each on 16 vCPUs (Intel Xeon)."]}